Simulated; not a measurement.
{"series": "Adsorption of water and the alcohols, ROH, on bare monoclinic WO₃(001)", "what_changes": "the group R", "about": "These values are gathered from the members' own records, and the series may have further members that aren't given here. A pair of members is compared in the methods that have both. The methods disagree on it if two put it in opposite orders, each by more than any stated margin, and it's otherwise too close to tell if one is within that margin. Signs are counted likewise. A percentage is null where the mean size is within the margin. Agreement between methods doesn't show that they're right.", "quantities": [{"quantity": "adsorption energy, in eV", "methods_and_checks": ["Plane-wave PAW DFT, with one adsorbate in a periodic slab's cell. A learned potential proposed the poses, r²SCAN+rVV10 relaxed the best, and the other functionals took its lowest structure, which they relaxed again on metals and left as it was elsewhere, so another form may be lower in them. Each value is for the lowest structure found in which the adsorbate stays whole, counted from the clean slab and the free adsorbate, and is negative for binding. A member that reacted in every start, or in effect in its lowest structure, is missing. Reactions weren't searched for and no barrier was calculated, so a member with no remark on a lower product may be only metastable too. Members can also differ in their cell, as each one's coverage shows, and unlike surfaces in their slab's thickness and in how fully they're ended."], "members": [{"member": "H2O", "note": "0.9 per nm²; O bonded to the surface's W at 2.29 Å, hydrogen-bonded", "r²SCAN+rVV10": -1.24, "rev-vdW-DF2": -1.06, "RPBE-D3": -0.81, "HSE06-D3": -1.0, "ωB97M-V": -1.17}, {"member": "MeOH", "note": "0.9 per nm²; O bonded to the surface's W at 2.27 Å, hydrogen-bonded", "r²SCAN+rVV10": -1.37, "rev-vdW-DF2": -1.19, "RPBE-D3": -0.88, "HSE06-D3": -1.11, "ωB97M-V": -1.34}, {"member": "EtOH", "note": "0.9 per nm²; O bonded to the surface's W at 2.25 Å, hydrogen-bonded", "r²SCAN+rVV10": -1.46, "rev-vdW-DF2": -1.25, "RPBE-D3": -0.97, "HSE06-D3": -1.21, "ωB97M-V": -1.43}, {"member": "iPrOH", "note": "0.9 per nm²; O bonded to the surface's W at 2.24 Å, hydrogen-bonded; its own record has a doubt", "r²SCAN+rVV10": -1.52, "rev-vdW-DF2": -1.29, "RPBE-D3": -1.03, "HSE06-D3": -1.29, "ωB97M-V": -1.51}, {"member": "BuOH", "note": "0.9 per nm²; O bonded to the surface's W at 2.25 Å, hydrogen-bonded", "r²SCAN+rVV10": -1.55, "rev-vdW-DF2": -1.33, "RPBE-D3": -1.09, "HSE06-D3": -1.34, "ωB97M-V": -1.53}], "agreement": {"margin": 0.05, "all methods": {"on_each_member's_sign": {"agree": 5, "disagree": 0}, "on_each_pair's_order": {"agree": 8, "disagree": 0, "too_close_to_tell": 2}}, "rev-vdW-DF2 against r²SCAN+rVV10": {"on_each_member's_sign": {"agree": 5, "disagree": 0}, "on_each_pair's_order": {"agree": 8, "disagree": 0, "too_close_to_tell": 2}, "mean_difference": 0.204, "mean_absolute_difference_as_percent_of_the_mean_size": 14.3, "mean_absolute_difference_in_changes_between_members_as_percent_of_their_mean_size": 18.2}, "RPBE-D3 against r²SCAN+rVV10": {"on_each_member's_sign": {"agree": 5, "disagree": 0}, "on_each_pair's_order": {"agree": 9, "disagree": 0, "too_close_to_tell": 1}, "mean_difference": 0.472, "mean_absolute_difference_as_percent_of_the_mean_size": 33.1, "mean_absolute_difference_in_changes_between_members_as_percent_of_their_mean_size": 19.5}, "HSE06-D3 against r²SCAN+rVV10": {"on_each_member's_sign": {"agree": 5, "disagree": 0}, "on_each_pair's_order": {"agree": 9, "disagree": 0, "too_close_to_tell": 1}, "mean_difference": 0.238, "mean_absolute_difference_as_percent_of_the_mean_size": 16.7, "mean_absolute_difference_in_changes_between_members_as_percent_of_their_mean_size": 15.6}, "ωB97M-V against r²SCAN+rVV10": {"on_each_member's_sign": {"agree": 5, "disagree": 0}, "on_each_pair's_order": {"agree": 9, "disagree": 0, "too_close_to_tell": 1}, "mean_difference": 0.032, "mean_absolute_difference_as_percent_of_the_mean_size": 2.2, "mean_absolute_difference_in_changes_between_members_as_percent_of_their_mean_size": 16.9}}}]}